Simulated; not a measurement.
{"formula": "Ti2PtGe2", "space_group": "C2/m", "property": "orbital make-up of the electronic states", "method": {"name": "r²SCAN, with Löwdin's projections of the states", "program": "our DFT code", "known_error": "In our tests on 61 crystals, our DFT code and VASP agreed within 0.05 eV on a centre and 1 point on a share nine times in ten, but another choice of orbitals often changes a share by 10 to 60% of itself, and typically moves a centre by 0.1 eV, or by 0.3 for an early metal's d and 0.7 for a metal's p."}, "notes": ["Our DFT code projects the states on free atoms' orbitals, made orthogonal by Löwdin's method, and our own script averages over energy, so counts and shares are approximate.", "A shell's centre is the mean energy of the middle 80% of its filled states, over all its element's atoms, and its marks are the means around their 10% and 90% points. Its count includes its share of the bonds, so a formally empty shell has one too.", "Energies are from the Fermi level, and states are counted down to −12 eV, or −17 for Ti 3d, Ge 4s and Ge 4p. A shell may have gaps between its marks, so its centre is a mean and needn't be a level. Weight in a distant band can pull a mark far out, and the centre too.", "Densities of states are of both spins, and are converged to about 5%, except beside narrow peaks and in dips. Those at the Fermi level are averaged over about 0.1 eV, so beside a steep edge they take in its tail.", "The rest of the states lies in shells that aren't named, such as most elements' outer s, or in no orbital, as between the atoms. Most metals' empty p shells aren't projected on, so their neighbours' counts and shares take in part of that weight.", "These states are calculated without spin–orbit coupling, which would split Pt 5d."], "structure": {"cell": {"a": 9.713, "b": 3.949, "c": 9.398, "beta": 116.04}, "sites": [["Ti", "4i", 0.011, 0, 0.1848], ["Ti", "4i", 0.175, 0, 0.6019], ["Pt", "4i", 0.2916, 0, 0.1726], ["Ge", "4i", 0.361, 0, 0.942], ["Ge", "4i", 0.447, 0, 0.6071]], "relaxed_in": "r²SCAN", "starting_structure": "a guess, made by putting other elements into a known structure and scaling its cell"}, "values": {"filled_shells": {"Ti 3d": {"electrons_per_atom": 2.9, "centre_eV": -1.9, "lower_mark_eV": -5.6, "upper_mark_eV": -0.3}, "Pt 5d": {"electrons_per_atom": 8.9, "centre_eV": -4.61, "lower_mark_eV": -6.4, "upper_mark_eV": -2.4}, "Ge 4s": {"electrons_per_atom": 1.4, "centre_eV": -9.69, "lower_mark_eV": -11.9, "upper_mark_eV": -4.2}, "Ge 4p": {"electrons_per_atom": 3.1, "centre_eV": -4.04, "lower_mark_eV": -7.6, "upper_mark_eV": -1.4}}, "states_at_the_fermi_level_per_eV_per_atom": 0.54, "mean_states_per_eV_per_atom_in_ranges_from_the_fermi_level": {"−1.5 to 0 eV": 0.55, "−0.3 to 0 eV": 0.45, "0 to 0.3 eV": 0.86, "0 to 1.5 eV": 1.0}, "shares_at_the_fermi_level_percent": {"Ti 3d": 78, "Ge 4p": 8, "Pt 5d": 8, "Ge 4s": 1, "the rest": 5}, "states_at_the_fermi_level_per_eV_per_atom_of_its_element": {"Ti 3d": 1.05, "Pt 5d": 0.21, "Ge 4s": 0.01, "Ge 4p": 0.11}}, "ground_state": {"method": "r²SCAN", "program": "our DFT code", "energy_above_hull_meV_per_atom": 177, "magnetic_order": "none"}, "notes_on_the_results": {"notes": ["Within 1.5 eV of the Fermi level the density of states, per eV and atom and averaged over about 0.1 eV, is highest (1.62) at the upper end of that range. Within 1.5 eV of the Fermi level it is lowest (0.42) at −0.10 eV."]}, "run_times": {"this_property": ["Our DFT code, r²SCAN single point with density of states (10 atoms, 10×10×10 k-mesh, 19×19×19 k-mesh for the density of states): 2.5 min on 16 vCPUs (Intel Xeon)."]}}